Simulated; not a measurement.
{"property": "nucleation of a metal on a surface: a small cluster, flat against heaped", "metal": "Bi", "atoms": 4, "substrate": "monolayer h-BN", "series": ["Bi clusters on monolayer h-BN, by the number of atoms", "Clusters of 4 atoms on monolayer h-BN, by the metal", "Clusters of 4 Bi atoms, by the substrate"], "slab": "It's one free-standing layer. Its cell has 50 atoms.", "method": "Plane-wave PAW DFT, with a dipole correction, a 2×2 k-mesh and 0.03 eV of Gaussian smearing, from which the energies are extrapolated to none. r²SCAN+rVV10 (cutoff 510 eV) chose the structures. PBEsol (510 eV) and rev-vdW-DF2 (510 eV) relaxed those again wherever they give a value, with no wider search. Each of these has its own lattice constant. HSE06+D3(BJ) (510 eV) gives single points on r²SCAN+rVV10's structures. In the DFT code each final energy had a search for lower electronic states with collinear spins, which doesn't try every magnetic order. There is no spin–orbit, zero-point or thermal term, and no vibrations were calculated. The free atom is in each method's lowest state, which needn't be the real atom's.", "search": "The learned potentials PET-MAD-S v1.6.0 and PET-OMat-S v1.0.0 (with D3) and a third one relaxed 450 random, grown and altered starts, and any that split or came within 4.3 Å of its periodic image was dropped. r²SCAN+rVV10 at 450 eV on a 1×1 k-mesh shifted off Γ began to relax 19 of their low structures, and went on with 8, of which 4 had the full settings. A potential also chose some of the relaxations' steps, but every structure here ends on DFT's own forces (at most 0.06 eV/Å, or 0.08 in the other relaxed methods).", "definitions": "A cluster is heaped if an atom sits on top of others, or stands over 1.2 Å above one and clearly further from the slab, so an upright one counts. Any other is called flat, and can be tilted, puckered or even three-dimensional. Either may be a saddle. One under which a bond of the slab has parted counts apart, as reacted. Reactions, alloying and defects weren't searched for. But for their difference, the energies are of the lower of flat and heaped, and a positive binding is a gain.", "known_errors": "This method missed our own marks against measurements. In r²SCAN+rVV10, dimers' binding on metals had a median error of 47% (0.09 eV; always guessing the measured median gives 34%), too strong in 6 of 14, with the right sign in 10 of 11 changes over 0.1 eV. Lone atoms' binding, nearly all on metals, had a median error of 26% (0.53 eV; always guessing the measured median gives 15%), too strong in 21 of 26, with the right sign in 48 of 62 changes over 0.1 eV. Whether the flat cluster of six is the lower gave the observed wetting in 50 of 59 pairs, and wrongly said 'wets' in 9 and 'does not wet' in 0, while guessing that metals alone are wetted gets 50. No nitride, silica or passivated face was among these. A search of twice the effort from another seed, on 25 random pairs of this sort, ended over 0.1 eV lower for 8 of 129 structures and as much higher for 1 (by at most 1.2 eV, or 11% of that one's binding against free atoms). It found 6 forms that the first hadn't, and missed 3. With a denser mesh (and a metal one layer thicker) or a wider sheet, the binding per atom of 12 clusters of four against free atoms moved by at most 0.09 eV (2%). Heaped less flat moved by at most 0.11 eV (10% of its mean size), but for one case whose new search missed the lowest heap, by 2.0 eV.", "energies_eV": {"heaped less flat, for the whole cluster (positive if flat is lower)": {"r²SCAN+rVV10": -1.51, "PBEsol": -1.87, "rev-vdW-DF2": -1.66, "HSE06+D3(BJ)": -1.57}, "binding per atom, against lone adatoms": {"r²SCAN+rVV10": 1.91, "PBEsol": 2.39, "rev-vdW-DF2": 2.18, "HSE06+D3(BJ)": 1.98}, "binding of the last atom, against a lone adatom": {"r²SCAN+rVV10": 3.29, "PBEsol": 4.0, "rev-vdW-DF2": 3.58}, "binding per atom, against free atoms": {"r²SCAN+rVV10": 2.09, "PBEsol": 2.43, "rev-vdW-DF2": 2.36, "HSE06+D3(BJ)": 2.25}, "binding against two clusters, of 2 and 2 atoms": {"r²SCAN+rVV10": 3.19, "PBEsol": 3.39, "rev-vdW-DF2": 2.89, "HSE06+D3(BJ)": 3.31}}, "agreement_on_the_sign": {"heaped less flat, for the whole cluster (positive if flat is lower)": "all 4 methods agree", "binding per atom, against lone adatoms": "all 4 methods agree"}, "structures_in_r²SCAN+rVV10": {"surface_cell_ang": [[12.5, 0.0], [6.25, 10.82]], "flat": {"shape": "planar", "raised_atoms": 0, "distances_between_neighbours_ang": [2.93, 2.93, 2.93, 2.93], "each_atom's_nearest_in_the_slab_ang": ["N 4.14", "B 3.57", "B 3.62", "N 4.24"], "heights_over_the_clean_slab's_highest_atom_but_H_ang": [4.08, 3.47, 3.48, 4.18], "largest_move_of_a_slab_atom_but_H_ang": 0.08, "bader_charge_e": 0.07, "atoms'_Hirshfeld_moments_muB": [-0.7, 0.7, 0.7, -0.7], "moment_of_the_cell_muB": 0.0, "highest_filled_and_lowest_empty_level_on_the_mesh_from_the_vacuum_eV": [-4.83, -3.43], "binding_within_the_cluster_lifted_off_and_frozen_eV": 6.26, "binding_of_that_frozen_cluster_to_the_slab_eV": 0.6, "distance_to_its_periodic_image_ang": 8.5, "atoms_from_its_middle_ang": ["Bi -1.13 1.68 0.28", "Bi -1.67 -1.13 -0.33", "Bi 1.68 1.12 -0.33", "Bi 1.12 -1.67 0.38"], "nearest_slab_atoms_ang": ["B -1.25 -0.78 -3.86", "B 2.50 1.39 -3.84", "N 1.25 2.11 -3.85", "N -1.25 -2.22 -3.84", "N -2.50 -0.06 -3.85", "N 2.50 -0.06 -3.85", "B 0.00 1.39 -3.85", "B -2.50 -2.94 -3.81", "B 1.25 -0.78 -3.85", "N 0.00 -0.06 -3.87"]}, "heaped": {"shape": "three-dimensional", "raised_atoms": 1, "distances_between_neighbours_ang": [2.98, 2.98, 2.98, 2.98, 2.98, 2.98], "each_atom's_nearest_in_the_slab_ang": ["N 3.69", "N 3.69", "N 3.69", "B 6.26"], "heights_over_the_clean_slab's_highest_atom_but_H_ang": [3.59, 3.6, 3.59, 6.03], "largest_move_of_a_slab_atom_but_H_ang": 0.08, "bader_charge_e": 0.06, "atoms'_Hirshfeld_moments_muB": [0.0, 0.0, 0.0, 0.0], "moment_of_the_cell_muB": 0.0, "highest_filled_and_lowest_empty_level_on_the_mesh_from_the_vacuum_eV": [-5.17, -1.93], "binding_within_the_cluster_lifted_off_and_frozen_eV": 7.84, "binding_of_that_frozen_cluster_to_the_slab_eV": 0.53, "distance_to_its_periodic_image_ang": 9.6, "atoms_from_its_middle_ang": ["Bi 1.59 -0.65 -0.61", "Bi -0.23 1.71 -0.60", "Bi -1.36 -1.05 -0.61", "Bi 0.00 -0.01 1.83"], "nearest_slab_atoms_ang": ["N -1.26 -0.71 -4.28", "N 1.24 -0.71 -4.28", "N -0.01 1.45 -4.28", "B 2.49 -1.43 -4.23", "B -2.51 -1.43 -4.23", "B -0.01 2.90 -4.23", "B -0.01 -1.43 -4.27", "B 1.24 0.73 -4.27", "B -1.26 0.73 -4.27", "N 3.74 -0.71 -4.20"]}}, "states_in_HSE06+D3(BJ)": {"flat": {"moment_of_the_cell_muB": 0.0, "highest_filled_and_lowest_empty_level_on_the_mesh_from_the_vacuum_eV": [-4.96, -3.32]}, "heaped": {"moment_of_the_cell_muB": 0.0, "highest_filled_and_lowest_empty_level_on_the_mesh_from_the_vacuum_eV": [-5.36, -1.81]}, "clean slab": {"band_edges_from_the_vacuum_on_a_3x3_mesh_through_Gamma_eV": [-6.57, -0.9]}, "D3's_part_of_heaped_less_flat_which_can_jump_with_coordination_eV": 0.14}, "lone_adatom": {"binding_against_the_free_atom_eV": {"r²SCAN+rVV10": 0.18, "PBEsol": 0.05, "rev-vdW-DF2": 0.18, "HSE06+D3(BJ)": 0.27}, "in_r²SCAN+rVV10": {"each_atom's_nearest_in_the_slab_ang": ["B 3.86"], "heights_over_the_clean_slab's_highest_atom_but_H_ang": [3.58], "largest_move_of_a_slab_atom_but_H_ang": 0.03, "bader_charge_e": 0.03, "atoms'_Hirshfeld_moments_muB": [2.8], "moment_of_the_cell_muB": 3.0, "highest_filled_and_lowest_empty_level_on_the_mesh_from_the_vacuum_eV": [-5.41, -2.76]}}, "free_atom's_unpaired_electrons": {"r²SCAN+rVV10": 3.0, "PBEsol": 3.0, "rev-vdW-DF2": 3.0, "HSE06+D3(BJ)": 3.0}, "clean_slab_in_r²SCAN+rVV10": {"band_edges_from_the_vacuum_on_a_3x3_mesh_through_Gamma_eV": [-6.04, -0.84]}, "other_runs": "Those of the lone adatom, the clean slab and the other references are in this pair's record of two atoms, and each smaller cluster's in its own.", "run_times": ["relaxations with a learned potential, and not DFT, 5 runs (54 atoms): 1 to 6 s each on one shared H100.", "search for a cluster's structures on the learned potential PET-MAD-S v1.6.0 (54 atoms): 188 s on 8 vCPUs (Intel Xeon).", "search for a cluster's structures on the learned potential PET-OMat-S v1.0.0 (54 atoms): 390 s on 8 vCPUs (AMD EPYC).", "r²SCAN+rVV10 points of a first look at a cluster, in the DFT code, 7 runs (54 atoms): 61 to 200 s each on 8 vCPUs (AMD EPYC, AMD EPYC 9755, Intel Xeon).", "r²SCAN+rVV10 points of a first look at a cluster (first steps chosen on PET-MAD-S v1.6.0, corrected to them), in the DFT code, 3 runs (54 atoms): 56 to 125 s each on 8 vCPUs (AMD EPYC, AMD EPYC 9755, Intel Xeon).", "r²SCAN+rVV10 points of a first look at a cluster (first steps chosen on PET-OMat-S v1.0.0, corrected to them), in the DFT code, 9 runs (54 atoms): 49 to 124 s each on 8 vCPUs (AMD EPYC, AMD EPYC 9755, Intel Xeon).", "r²SCAN+rVV10 points that relax a cluster, in the DFT code, 2 runs (54 atoms): 138 to 177 s each on 8 vCPUs (AMD EPYC).", "r²SCAN+rVV10 points that relax a cluster (first steps chosen on PET-OMat-S v1.0.0, corrected to them), in the DFT code, 2 runs (54 atoms): 99 to 194 s each on 8 vCPUs (AMD EPYC, AMD EPYC 9755).", "r²SCAN+rVV10 points that relax a cluster, with the search for lower states (first steps chosen on PET-OMat-S v1.0.0, corrected to them), in the DFT code, 3 runs (54 atoms): 263 to 685 s each on 16 vCPUs (AMD EPYC, Intel Xeon).", "r²SCAN+rVV10 points that relax a cluster, with the search for lower states (first steps chosen on PET-MAD-S v1.6.0, corrected to them), in the DFT code (54 atoms): 220 s on 16 vCPUs (Intel Xeon).", "PBEsol points that relax a cluster, with the search for lower states (first steps chosen on PET-OMat-S v1.0.0, corrected to them), in the DFT code (54 atoms): 280 s on 16 vCPUs (Intel Xeon).", "rev-vdW-DF2 points that relax a cluster, with the search for lower states (first steps chosen on PET-OMat-S v1.0.0, corrected to them), in the DFT code (54 atoms): 398 s on 16 vCPUs (Intel Xeon).", "HSE06+D3(BJ) single point of a cluster on its slab, with the search for lower states, in the DFT code, 2 runs (54 atoms): 525 to 790 s each on 32 vCPUs (AMD EPYC 9755).", "r²SCAN+rVV10 single points of a cluster lifted off its slab, with the search for lower states, in the DFT code, 2 runs (4 atoms): 130 to 249 s each on 8 vCPUs (Intel Xeon).", "PBEsol points that relax a cluster, with the search for lower states (first steps chosen on PET-MAD-S v1.6.0, corrected to them), in the DFT code (54 atoms): 76 s on 16 vCPUs (Intel Xeon).", "rev-vdW-DF2 points that relax a cluster, with the search for lower states (first steps chosen on PET-MAD-S v1.6.0, corrected to them), in the DFT code (54 atoms): 139 s on 16 vCPUs (Intel Xeon)."]}